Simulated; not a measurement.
{"property": "local vibrational modes of a defect", "host": "hexagonal La₂O₃", "formula": "La2O3", "defect": "N on a site of O paired with Zr on a site of La", "symbol": "N_O–Zr_La", "charge": "-2", "space_group_of_the_host": "P-3m1", "series": ["Local modes of N on a site of O paired with another defect, in hexagonal La₂O₃", "Local modes of N_O–Zr_La in hexagonal La₂O₃, by charge", "Local modes of N_O–Zr_La(-2) across hosts"], "method": "Every value is calculated by DFT, and not measured, in the plane-wave PAW program VASP 6.6.1, and is in the meta-GGA r²SCAN unless it's under another method's name. The cell has 70 sites, on the lattice of r²SCAN in our DFT code, with one mean-value k-point, a cutoff of 500 eV and the PAW files La_GW, N_GW_new, O_GW_new and Zr_sv_GW. Its charge has a uniform background, and its forces no correction for that. Each run began with a rough one in PBEsol, from neutral atoms, whose mismatch in charge can set off a BRMIX warning there. The form and spin that it starts from were the lowest at this charge in HSE06, in a search of many sites, shapes and spins in our DFT code, on an earlier build, in which this charge is stable for some Fermi levels. That leaves out states whose carrier spreads into the host's bands. Such a search misses a lower form in about 4% of cases. r²SCAN relaxed that start, and moved the light atom (N#1) by ±0.02 Å along three axes. The other force constants began as the perfect supercell's in r²SCAN, with guessed springs for new bonds. Those that a local mode needs were then calculated, by further moves along it, until at least 95% of it lay along calculated moves. That analysis is by our own code. To compare methods, the screened hybrid HSE06 and the GGAs PBEsol and RPBE were each set to relax the defect in that cell, and to move it there along the highest of those modes, up to three (only the highest of a degenerate set), allowing for a small change in their shape. All keep that one lattice. Each method's own would change its values. There is no dispersion term, spin–orbit coupling, temperature or zero-point expansion of the lattice.", "lab_check": "For modes of heavier atoms, r²SCAN passed a check against 45 measured lines in semiconductors, with none in an oxide. It found no mode for one. Its harmonic values of the rest were 2.0% off on average and 9% at worst, and its changes between defects in one host were 8% off, with the right sign in 269 of the 270 that were over 3%. HSE06 was about 2% off, and PBEsol and RPBE 3 to 4% too low. Over both H and heavier atoms, 45 isotope shifts were 4.6% off. Most of the measured lines were read in abstracts, reviews and tables, and no mode in a gap of the host's bands was among them.", "known_error": "In 95 defects in oxides, nitrides and other crystals with wide gaps, a cell of about twice this size changed local modes by 0.5% on average and 2.6% at most, but for one that relaxed otherwise. A 2×2×2 k-mesh changed those of about 120 defects by 0.2% on average and 3% at most. Harder PAW files at 950 eV changed 115 defects' modes by 0.5% on average and 7% at most. Moving every atom changed three defects' by at most 0.2%. A mode near a band's edge can count as local in one cell and not in another, and one can be missed if it's weakly localised, above all in a gap, or if it lies mostly on a displaced neighbour. Under 1,000 cm⁻¹ HSE06's values, which come from its forces, are now and then rough. ", "definitions": "A local mode here lies outside the perfect crystal's phonon bands (over 1% above their top, or in a gap and 2.5% clear of them), and has at least 30% of its kinetic energy on the light atoms and their neighbours. The defect's other atoms may have modes of their own, which are given apart, and only where they were calculated and lie over 2% above the bands. The point group is that of the atoms within about 3 Å of the defect, to 0.05 Å. Modes that it makes degenerate are given as one, at their mean, since the cell's shape and its k-points can split them, and can lower the point group too. Wavenumbers are harmonic unless they're called anharmonic, and are for each element's commonest isotope. Whether a mode shows in infrared absorption or Raman scattering isn't calculated. A light atom's force constants and own wavenumbers are with every other atom held, along its three principal axes, and aren't lines of a spectrum. Its quartiles are those of the wavenumbers among which its kinetic energy along that axis is shared once all atoms move. Inside the host's bands these are rough, since they rest mostly on the perfect crystal's force constants, and are no sharp lines. A small v is a vacancy.", "notes": ["In its shape's description a list of an atom's neighbours stops at twelve, so more can lie within its range of lengths.", "In the run with a net spin of 2 μB the energy stopped changing before the density was self-consistent, so that energy is rough."], "structure_in_r²SCAN": {"shape": "One N lies 0.46 Å from a 6-fold site of O, with 1 Zr at 2.09 Å, 5 La at 2.68 to 3.23 Å and 6 O at 2.93 to 3.38 Å. One Zr lies 0.55 Å from a 7-fold site of La, with 4 O at 2.08 to 2.43 Å and 1 N at 2.09 Å. Those two atoms are 2.09 Å apart.", "point_group": "Cs", "atoms_Å": {"N#1": "0.000 0.000 0.000", "Zr#2": "-1.223 0.720 -1.532", "La#3": "0.317 -2.324 -1.298", "La#4": "-1.680 -1.253 1.706", "La#5": "0.277 2.103 1.695", "La#6": "2.204 0.935 -1.291", "O#7": "0.195 2.190 -1.939", "O#8": "-1.803 -1.246 -1.959", "O#9": "-1.653 0.975 2.493", "La#10": "2.355 -1.369 1.731", "O#11": "2.428 -1.375 -1.808"}, "largest_force_left_eV/Å": 0.009}, "electrons_in_r²SCAN": {"net_spin_μB": 0, "least_gap_within_one_spin_at_the_k_point_eV": 0.86, "energies_of_other_net_spins_above_it_unrelaxed_eV": {"2 μB": 0.7}}, "top_of_the_host's_phonon_bands_in_r²SCAN": "552 cm⁻¹, from the force constants of a perfect cell of 120 sites. Those lack the long-range field of the longest longitudinal optical waves, which may lie higher, or in a gap. Without that field a gap among the optical bands can also close, and a mode in it then isn't listed.", "local_modes": [{"r²SCAN_wavenumber_cm⁻¹": 589, "degeneracy": 1, "lies": "7% above the host's phonon bands", "motion": "It mainly stretches Zr#2–N#1.", "shares_of_its_kinetic_energy": {"O#7": 0.33, "O#8": 0.26, "N#1": 0.26}, "moves_for_a_longest_of_1": {"N#1": "0.45 -0.28 0.78", "Zr#2": "-0.08 0.03 -0.03", "O#7": "0.41 0.90 -0.10", "O#8": "-0.50 -0.73 -0.08", "O#9": "0.09 -0.05 -0.05", "O#11": "0.04 -0.04 0.06"}, "changes_of_bonds_with_those_moves": {"N#1–Zr#2": 1.02, "N#1–La#4": -0.34, "N#1–La#5": -0.32, "N#1–La#6": 0.1, "N#1–O#7": 1.47, "N#1–O#8": 1.35, "N#1–O#9": -0.4, "N#1–La#10": -0.85}, "direction_of_N#1's_move": "34° from the c axis", "isotopes_in_r²SCAN": [{"change": "¹⁵N in place of ¹⁴N at N#1", "wavenumber_cm⁻¹": 585, "shift_cm⁻¹": -4.5}], "by_method_cm⁻¹": {"r²SCAN": 589, "HSE06": 610, "PBEsol": 576, "RPBE": 579}, "methods'_range_as_%_of_their_mean": 5.9}], "light_atoms_in_r²SCAN": [{"atom": "N#1", "neighbours_Å": {"Zr#2": 2.088, "La#3": 2.681, "La#4": 2.702, "La#5": 2.715, "La#6": 2.72, "O#7": 2.932, "O#8": 2.94, "O#9": 3.146, "La#10": 3.228, "O#11": 3.325}, "principal_axes": [{"axis": "-0.47 0.28 -0.84", "force_constant_eV/Å²": 12.5, "own_wavenumber_cm⁻¹": 493, "quartiles_cm⁻¹": [420, 540, 590]}, {"axis": "0.45 0.89 0.05", "force_constant_eV/Å²": 6.21, "own_wavenumber_cm⁻¹": 347, "quartiles_cm⁻¹": [270, 330, 390]}, {"axis": "0.76 -0.36 -0.54", "force_constant_eV/Å²": 5.24, "own_wavenumber_cm⁻¹": 319, "quartiles_cm⁻¹": [270, 280, 360]}]}], "bonds_by_method_Å": {"N#1–Zr#2": {"r²SCAN": 2.088, "HSE06": 2.063, "PBEsol": 2.079, "RPBE": 2.089}}, "host_crystal": {"primitive_cell_Å": ["3.9352 0.0000 0.0000", "-1.9676 3.4080 0.0000", "0.0000 0.0000 6.1270"], "supercell_matrices": {"70 sites": [[2, -1, 0], [-1, -3, -1], [1, 3, -1]]}}, "run_times": ["r²SCAN relaxation, force constants and local modes, in VASP, in the small cell (70 atoms): 7,589 s on 16 vCPUs (AMD EPYC).", "HSE06 relaxation and displacements, in VASP, in the small cell (70 atoms): 10,725 s on 32 vCPUs (AMD EPYC).", "PBEsol relaxation and displacements, in VASP, in the small cell (70 atoms): 3,368 s on 16 vCPUs (AMD EPYC).", "RPBE relaxation and displacements, in VASP, in the small cell (70 atoms): 2,038 s on 16 vCPUs (AMD EPYC).", "r²SCAN single point at another spin, in VASP, in the small cell (70 atoms): 447 s on 16 vCPUs (AMD EPYC)."]}